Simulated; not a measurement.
{"material": "Pmmn Cu₃Al(100) on P3₂21 SiO₂(01-11)", "family": "metals on semiconductors and insulators", "design": {"substrate": "SiO2", "film": "Cu3Al", "fit": 1}, "method": "One abrupt interface between two stoichiometric slabs in vacuum, at 0 K, with the film strained to the substrate. Indices are on the axes of each space group's standard setting. Each crystal was relaxed beforehand in r²SCAN+rVV10 in VASP. The learned potential PET-MAD ranked its faces and endings, and with D3 chose the arrangement, and but for magnetic metals and some other magnets set the film's thinning and inner displacements and each slab's far face, which DFT holds as they are. r²SCAN+rVV10 in our DFT code (PAW, 480 eV, dipole correction) relaxed up to 6 Å on each side of the interface, and the same atoms of each slab alone, for up to three pairs of endings. The values are those of the pair with the highest work of separation less the cost of its two cuts, which is the potential's less what the bare slabs gain in DFT. Band edges are those of the unstrained bulk crystals in HSE06, plus any spin–orbit shift from r²SCAN in VASP, lined up by the atoms' potentials in each slab's middle, and followed to the interface along any field there.", "check_against_measurements": {"summary": "The barriers were compared with published measurements on 249 pairs, whatever face was measured and with a pair's two barriers related by its measured gap, and were 0.45 eV off for electrons and 0.53 for holes (root mean square), with the largest misses on wide gaps. Their differences between two substrates under one metal beat predicting none, though for electrons only narrowly without the gaps of over 5 eV, but those between two metals on one substrate didn't: they were 0.44 eV off against 0.38, though 70% of those measured at 0.2 eV or more had the right sign. The works were compared with those of 62 pairs, mostly from liquid drops on ceramics or glass and then raised by 28% (the median by which the solid metals' calculated surface energies exceed their liquids' measured surface tensions), and were 0.76 J/m² too high on average, most of all on nitrides, SiC and diamond, and their differences were worse than predicting none (1.04 against 0.54 J/m²). The dipole is unchecked. Where two metals' barriers were calculated to differ by 0.65 eV or more, the measured difference was typically a third of that, so a ranking of metals is the calculation's, and may not hold in real contacts. The 25 electron barriers that were calculated at 0.6 eV or less, with 1.5 eV or more for holes, were 0.5 eV too low on average. About a fifth of the library was added after this comparison: most of its magnets, ordered alloys and semimetals, every crystal of over 24 atoms, and those with Pr, Nd or a noble gas. Eleven electron barriers with those metals, seven of them Cr's, were then 0.77 eV off, or 0.43 without Cr on BN, which was 2.2 eV too low. Three more were stopped unfinished.", "properties": {"electron barrier": {"bar": "missed, with an error in a change of substrate of 0.63 eV, against a bar of 0.40 and 1.31 for predicting no change", "least_change_taken_as_resolved": "0.65 eV"}, "hole barrier": {"bar": "missed, with an error in a change of substrate of 0.80 eV, against a bar of 0.40 and 1.71 for predicting no change", "least_change_taken_as_resolved": "0.8 eV"}}, "failed": {"a barrier's change between two metals on one substrate": "an error of 0.44 eV, against a bar of 0.40 and 0.38 for predicting no change", "work of separation": "an error in a change of 1.04 J/m², against a bar of 0.45 and 0.54 for predicting no change"}}, "known_limit": "Against measurements of liquid metals on crystals with a gap, this method's works of separation did worse than predicting no change. They are those of ideal, clean faces, and can be many times the measured ones, above all on diamond, SiC and nitrides.", "warnings": ["Nothing tests how far the two crystals would react in time, or whether this interface could be grown. Other faces, endings or oxygen contents can give very different values."], "caution": "Some of these results are doubtful; see the notes after them.", "substrate": {"formula": "SiO2", "space_group": "P3_221", "lattice_lengths_A": [4.874, 4.874, 5.383], "face": "(01-11)", "cells_in_the_ending": 1, "outer_planes_before_relaxing": "O, SiO at 0.9 Å, SiO₂ at 1.3 Å, SiO at 1.7 Å", "on_the_relaxed_bare_face": "each element's outermost atom lies at a depth of 0.0 Å for O and 0.9 Å for Si", "hse06_gap_eV": 7.86, "r2scan_rvv10_gap_without_spin_orbit_coupling_eV": 6.59, "spin_orbit_coupling_included": false, "bare_ionisation_energy_eV": 9.22, "bare_electron_affinity_eV": 1.36}, "film": {"formula": "Cu3Al", "space_group": "Pmmn", "lattice_lengths_A": [4.175, 5.096, 4.498], "face": "(100)", "cells_in_the_ending": 1, "outer_planes_before_relaxing": "Cu₃Al, Cu₃Al at 2.1 Å", "on_the_relaxed_bare_face": "each element's outermost atom lies at a depth of 0.0 Å for Al and 0.1 Å for Cu", "note": "The lattice lengths are the unstrained crystal's, and the bare levels the strained film's.", "bare_work_function_eV": 4.94}, "fit": "3 cells of Cu₃Al(100) on 2 of SiO₂(01-11), with [010] along [2-1-10], in 66.7 Å² and 180 atoms; the film is strained by +1.4% and −4.4% in the plane and +0.7% along its normal", "values": {"electron_barrier_eV": 3.41, "hole_barrier_eV": 4.46, "work_of_separation_J_per_m2": 1.0, "shortest_distance_across_A": 1.82, "interface_dipole_eV": 0.17}, "standard_errors": {"electron_barrier_eV": 0.13, "hole_barrier_eV": 0.13, "interface_dipole_eV": 0.13}, "definitions": {"electron_barrier_eV": "The substrate's conduction edge less the Fermi level.", "hole_barrier_eV": "The Fermi level less the substrate's valence edge.", "work_of_separation_J_per_m2": "The energy to part the interface into two relaxed slabs, with the film still strained.", "shortest_distance_across_A": "The shortest distance between an atom of the substrate and one of the film.", "interface_dipole_eV": "How far joining raises the film's levels against the substrate's, from where a common vacuum level puts them.", "standard_errors": "Rough allowances for tied endings, a field in a slab, charge in r²SCAN's bands or a semimetal's gap on the k-mesh. They aren't statistical, and leave out the method's own error."}, "search": ["the learned potential PET-MAD, with D3's dispersion, relaxed 32 placings, and has a work of separation of 1.27 J/m² for this one", "SiO₂ ends, before relaxing and in one cell of its face, in O, SiO at 0.9 Å, SiO₂ at 1.3 Å, SiO at 1.7 Å", "Cu₃Al ends, before relaxing and in one cell of its face, in Cu₃Al, Cu₃Al at 2.1 Å"], "other_endings": [], "bonding": "shortest distance across 1.82 Å (Al–O, the film's atom first); contacts within 1.17 times their covalent radii and 0.7 Å of both atoms' shortest: Al–O 3.0 per nm² at 1.82–1.84 Å, Cu–O 4.5 per nm² at 2.16–2.27 Å, Cu–Si 3.0 per nm² at 2.33–2.34 Å", "structure": {"cell_A": [[4.874, 0.0, 0.0], [0.0, 13.681, 0.0], [0.0, 0.0, 44.8]], "symbols": "O Si O O Si O O Si O O Si O O Si O O Si O O Si O O Si O O Si O O Si O O Si O O Si O O Si O O Si O O Si O O Si O O Si O O Si O O Si O O Si O O Si O O Si O O Si O O Si O O Si O O Si O O Si O O Si O O Si O O Si O O Si O O Si O O Si O O Si O O Si O O Si O Cu Cu Cu Al Cu Cu Cu Al Cu Cu Cu Al Cu Cu Cu Al Cu Cu Cu Al Cu Cu Cu Al Cu Cu Cu Al Cu Cu Cu Al Cu Cu Cu Al Cu Cu Cu Al Cu Cu Cu Al Cu Cu Cu Al Cu Cu Cu Al Cu Cu Cu Al Cu Cu Cu Al Cu Cu Cu Al Cu Cu Cu Al Cu Cu Cu Al", "substrate_atoms": 108, "positions_from_the_learned_potential_A": [[3.54, 5.48, 6.82], [3.81, 0.56, 8.79], [1.81, 3.47, 7.62], [4.76, 1.62, 8.09], [2.73, 4.82, 7.94], [2.3, 0.99, 8.64], [1.65, 5.86, 8.73], [1.31, 2.27, 8.51], [3.58, 4.31, 9.3], [1.1, 2.71, 10.07], [3.59, 4.7, 10.83], [4.15, 0.84, 10.74], [4.59, 5.97, 11.11], [0.17, 2.24, 11.26], [2.18, 5.14, 11.46], [4.02, 3.39, 11.69], [1.16, 6.33, 11.68], [1.11, 1.92, 12.52], [1.11, 6.65, 13.26], [1.13, 2.18, 14.11], [4.11, 5.11, 14.26], [2.09, 3.44, 14.43], [0.17, 6.4, 14.55], [4.53, 2.52, 14.66], [1.67, 0.85, 14.83], [3.57, 3.78, 14.98], [1.11, 6.16, 15.84], [3.54, 4.04, 16.58], [1.13, 6.42, 17.43], [1.67, 2.51, 17.58], [4.53, 0.84, 17.75], [2.61, 3.8, 17.87], [4.53, 6.76, 17.98], [1.67, 5.08, 18.16], [1.13, 1.18, 18.3], [3.54, 3.55, 19.16], [1.11, 1.44, 19.9], [3.61, 3.84, 20.75], [1.76, 6.77, 21.18], [4.59, 5.09, 21.1], [0.17, 1.2, 21.18], [2.15, 4.16, 21.33], [4.15, 2.5, 21.48], [1.17, 5.38, 21.73], [1.13, 0.95, 22.45], [1.08, 5.44, 23.36], [1.01, 1.2, 24.02], [3.91, 4.05, 24.35], [1.9, 2.47, 24.48], [0.03, 5.31, 24.56], [4.35, 1.46, 24.46], [4.06, 6.68, 24.71], [3.41, 2.67, 25.07], [0.68, 5.09, 26.06], [1.11, 12.32, 6.82], [1.37, 7.4, 8.79], [4.25, 10.31, 7.62], [2.32, 8.46, 8.09], [0.29, 11.66, 7.94], [4.74, 7.83, 8.64], [4.08, 12.7, 8.73], [3.75, 9.11, 8.51], [1.14, 11.15, 9.3], [3.54, 9.55, 10.07], [1.16, 11.54, 10.83], [1.71, 7.68, 10.74], [2.15, 12.81, 11.11], [2.61, 9.08, 11.26], [4.62, 11.98, 11.46], [1.58, 10.23, 11.69], [3.6, 13.17, 11.68], [3.54, 8.76, 12.52], [3.54, 13.49, 13.26], [3.57, 9.02, 14.11], [1.67, 11.96, 14.26], [4.53, 10.28, 14.43], [2.61, 13.24, 14.55], [2.09, 9.36, 14.66], [4.11, 7.69, 14.83], [1.13, 10.62, 14.98], [3.54, 13.0, 15.84], [1.11, 10.88, 16.58], [3.57, 13.26, 17.43], [4.11, 9.35, 17.58], [2.09, 7.68, 17.75], [0.17, 10.64, 17.87], [2.09, 13.6, 17.98], [4.11, 11.92, 18.16], [3.57, 8.02, 18.3], [1.11, 10.39, 19.16], [3.54, 8.28, 19.9], [1.13, 10.67, 20.75], [4.09, 13.6, 20.95], [2.08, 11.94, 21.08], [2.68, 8.09, 21.25], [4.53, 11.0, 21.31], [1.72, 9.36, 21.5], [3.55, 12.25, 21.64], [3.76, 8.0, 22.46], [3.5, 12.45, 23.25], [3.67, 8.1, 24.06], [1.78, 10.99, 24.62], [4.61, 9.28, 24.68], [2.64, 12.35, 24.6], [2.13, 8.39, 24.47], [1.56, 13.55, 24.76], [1.27, 9.56, 25.21], [3.65, 12.47, 25.89], [4.45, 1.21, 37.87], [3.23, 3.49, 37.86], [0.79, 3.49, 37.86], [2.01, 1.2, 37.98], [2.0, 4.36, 35.77], [3.22, 2.07, 35.78], [0.79, 2.06, 35.78], [4.44, 4.34, 35.78], [4.44, 1.22, 33.69], [3.23, 3.49, 33.69], [0.79, 3.49, 33.69], [2.01, 1.22, 33.69], [2.01, 4.33, 31.6], [3.23, 2.06, 31.62], [0.79, 2.08, 31.59], [4.46, 4.34, 31.6], [4.45, 1.2, 29.48], [3.24, 3.48, 29.54], [0.8, 3.5, 29.46], [2.04, 1.24, 29.55], [2.17, 4.34, 27.42], [3.3, 2.13, 27.37], [0.84, 2.04, 27.45], [4.53, 4.33, 27.39], [4.45, 10.33, 37.87], [3.23, 12.61, 37.86], [0.79, 12.61, 37.86], [2.01, 10.32, 37.98], [2.0, 13.48, 35.77], [3.22, 11.19, 35.78], [0.79, 11.19, 35.78], [4.44, 13.46, 35.78], [4.44, 10.34, 33.69], [3.23, 12.61, 33.69], [0.79, 12.61, 33.69], [2.01, 10.34, 33.69], [2.0, 13.46, 31.6], [3.22, 11.19, 31.62], [0.79, 11.2, 31.61], [4.44, 13.47, 31.59], [4.44, 10.33, 29.55], [3.22, 12.61, 29.5], [0.76, 12.61, 29.49], [2.01, 10.33, 29.58], [1.92, 13.53, 27.53], [3.21, 11.13, 27.5], [0.81, 11.15, 27.52], [4.39, 13.47, 27.2], [4.45, 5.77, 37.87], [3.23, 8.05, 37.86], [0.79, 8.05, 37.86], [2.01, 5.76, 37.98], [2.0, 8.92, 35.77], [3.22, 6.63, 35.78], [0.79, 6.62, 35.78], [4.44, 8.9, 35.78], [4.44, 5.78, 33.69], [3.23, 8.05, 33.69], [0.79, 8.05, 33.69], [2.01, 5.78, 33.69], [2.0, 8.89, 31.63], [3.23, 6.62, 31.6], [0.79, 6.63, 31.61], [4.44, 8.9, 31.61], [4.44, 5.76, 29.5], [3.2, 8.07, 29.54], [0.77, 8.06, 29.51], [1.99, 5.77, 29.53], [1.97, 8.95, 27.4], [3.24, 6.69, 27.5], [0.82, 6.74, 27.44], [4.41, 8.93, 27.43]], "relaxed_positions_A": [[3.54, 5.48, 6.82], [3.81, 0.56, 8.79], [1.81, 3.47, 7.62], [4.76, 1.62, 8.09], [2.73, 4.82, 7.94], [2.3, 0.99, 8.64], [1.65, 5.86, 8.73], [1.31, 2.27, 8.51], [3.58, 4.31, 9.3], [1.1, 2.71, 10.07], [3.59, 4.7, 10.83], [4.15, 0.84, 10.74], [4.59, 5.97, 11.11], [0.17, 2.24, 11.26], [2.18, 5.14, 11.46], [4.02, 3.39, 11.69], [1.16, 6.33, 11.68], [1.11, 1.92, 12.52], [1.11, 6.65, 13.26], [1.13, 2.18, 14.11], [4.11, 5.11, 14.26], [2.09, 3.44, 14.43], [0.17, 6.4, 14.55], [4.53, 2.52, 14.66], [1.67, 0.85, 14.83], [3.57, 3.78, 14.98], [1.11, 6.16, 15.84], [3.54, 4.04, 16.58], [1.13, 6.42, 17.43], [1.67, 2.51, 17.58], [4.53, 0.84, 17.75], [2.61, 3.8, 17.87], [4.53, 6.76, 17.98], [1.67, 5.08, 18.16], [1.13, 1.18, 18.3], [3.54, 3.55, 19.16], [1.11, 1.44, 19.9], [3.62, 3.84, 20.76], [1.77, 6.76, 21.19], [4.59, 5.09, 21.08], [0.17, 1.19, 21.18], [2.14, 4.16, 21.31], [4.15, 2.5, 21.47], [1.17, 5.37, 21.74], [1.14, 0.94, 22.44], [1.07, 5.4, 23.36], [1.01, 1.17, 24.03], [3.89, 4.02, 24.35], [1.9, 2.44, 24.48], [0.02, 5.26, 24.58], [4.34, 1.44, 24.42], [4.07, 6.65, 24.68], [3.41, 2.63, 25.09], [0.67, 5.03, 26.05], [1.11, 12.32, 6.82], [1.37, 7.4, 8.79], [4.25, 10.31, 7.62], [2.32, 8.46, 8.09], [0.29, 11.66, 7.94], [4.74, 7.83, 8.64], [4.08, 12.7, 8.73], [3.75, 9.11, 8.51], [1.14, 11.15, 9.3], [3.54, 9.55, 10.07], [1.16, 11.54, 10.83], [1.71, 7.68, 10.74], [2.15, 12.81, 11.11], [2.61, 9.08, 11.26], [4.62, 11.98, 11.46], [1.58, 10.23, 11.69], [3.6, 13.17, 11.68], [3.54, 8.76, 12.52], [3.54, 13.49, 13.26], [3.57, 9.02, 14.11], [1.67, 11.96, 14.26], [4.53, 10.28, 14.43], [2.61, 13.24, 14.55], [2.09, 9.36, 14.66], [4.11, 7.69, 14.83], [1.13, 10.62, 14.98], [3.54, 13.0, 15.84], [1.11, 10.88, 16.58], [3.57, 13.26, 17.43], [4.11, 9.35, 17.58], [2.09, 7.68, 17.75], [0.17, 10.64, 17.87], [2.09, 13.6, 17.98], [4.11, 11.92, 18.16], [3.57, 8.02, 18.3], [1.11, 10.39, 19.16], [3.54, 8.28, 19.9], [1.13, 10.66, 20.76], [4.09, 13.59, 20.93], [2.08, 11.94, 21.05], [2.7, 8.09, 21.26], [4.53, 11.0, 21.3], [1.72, 9.36, 21.49], [3.55, 12.25, 21.64], [3.79, 8.0, 22.44], [3.5, 12.44, 23.24], [3.7, 8.09, 24.06], [1.81, 10.95, 24.62], [4.64, 9.26, 24.66], [2.66, 12.33, 24.61], [2.16, 8.38, 24.42], [1.55, 13.51, 24.73], [1.31, 9.52, 25.23], [3.68, 12.46, 25.86], [4.45, 1.23, 37.94], [3.23, 3.51, 37.94], [0.79, 3.51, 37.94], [2.01, 1.22, 38.05], [2.0, 4.38, 35.85], [3.21, 2.09, 35.85], [0.79, 2.09, 35.85], [4.43, 4.36, 35.85], [4.44, 1.24, 33.77], [3.22, 3.51, 33.77], [0.78, 3.51, 33.77], [2.0, 1.24, 33.77], [2.02, 4.36, 31.65], [3.23, 2.1, 31.7], [0.81, 2.12, 31.65], [4.47, 4.38, 31.66], [4.46, 1.22, 29.54], [3.26, 3.47, 29.59], [0.81, 3.51, 29.49], [2.05, 1.26, 29.6], [2.16, 4.39, 27.48], [3.3, 2.16, 27.38], [0.84, 2.05, 27.51], [4.52, 4.37, 27.43], [4.45, 10.35, 37.94], [3.23, 12.63, 37.94], [0.79, 12.63, 37.94], [2.01, 10.34, 38.05], [2.0, 13.5, 35.85], [3.21, 11.21, 35.85], [0.79, 11.21, 35.85], [4.43, 13.48, 35.85], [4.44, 10.36, 33.77], [3.22, 12.63, 33.77], [0.78, 12.63, 33.77], [2.0, 10.36, 33.77], [2.01, 13.49, 31.65], [3.23, 11.23, 31.67], [0.8, 11.24, 31.68], [4.45, 13.51, 31.66], [4.45, 10.35, 29.62], [3.23, 12.64, 29.54], [0.76, 12.62, 29.56], [2.01, 10.33, 29.64], [1.9, 13.54, 27.6], [3.2, 11.17, 27.56], [0.79, 11.19, 27.59], [4.36, 13.5, 27.19], [4.45, 5.79, 37.94], [3.23, 8.07, 37.94], [0.79, 8.07, 37.94], [2.01, 5.78, 38.05], [2.0, 8.94, 35.85], [3.21, 6.65, 35.85], [0.79, 6.65, 35.85], [4.43, 8.92, 35.85], [4.44, 5.8, 33.77], [3.22, 8.07, 33.77], [0.78, 8.07, 33.77], [2.0, 5.8, 33.77], [2.01, 8.93, 31.71], [3.23, 6.65, 31.66], [0.81, 6.67, 31.67], [4.45, 8.94, 31.69], [4.45, 5.78, 29.56], [3.2, 8.09, 29.62], [0.77, 8.08, 29.59], [2.0, 5.77, 29.59], [1.95, 8.98, 27.41], [3.23, 6.71, 27.58], [0.81, 6.77, 27.52], [4.4, 8.95, 27.51]], "largest_force_eV_per_A": 0.066}, "notes_on_the_results": {"warnings": ["The slab of SiO₂ carries a field, by which its levels are put 0.88 eV higher at the interface than in its middle. The values are less sure for that.", "Alone, the slab of SiO₂ has states deep in its gap, as a face that isn't fully reconstructed does. Its bare levels, the dipole and the work may therefore be far from a real surface's, and so may the line-up where the crystals hardly bond.", "Alone, the slab of SiO₂ has rearranged, moving an atom of O by 1.9 Å. Its bare levels are that slab's, and the work is measured against it."]}, "run_times": ["structure search with the learned potential PET-MAD and D3 (180 atoms): 716 s on 16 vCPUs (AMD EPYC).", "r²SCAN+rVV10 potentials and edges of a bulk crystal in our DFT code (9 atoms): 8 s on 16 vCPUs (AMD EPYC).", "HSE06 band edges of a bulk crystal in our DFT code (9 atoms): 16 s on 16 vCPUs (AMD EPYC).", "r²SCAN+rVV10 relaxation of a slab in our DFT code, 3 runs (72 to 180 atoms): 133 to 686 s each on 16 vCPUs (Intel Xeon).", "r²SCAN+rVV10 single point of a slab in our DFT code, 3 runs (72 to 180 atoms): 188 to 625 s each on 16 vCPUs (Intel Xeon)."]}